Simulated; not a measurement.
{"material": "P-4m2 AlInP₂(112) [zincblende (110)] on C2/c MgGeO₃(010)", "family": "junctions of semiconductors and insulators", "design": {"substrate": "MgGeO3", "film": "AlInP2", "fit": 1}, "method": "One abrupt interface between two stoichiometric slabs in vacuum, at 0 K, with the film strained to the substrate. Indices are on the axes of each space group's standard setting. Each crystal was relaxed beforehand in r²SCAN+rVV10 in VASP. The learned potential PET-MAD ranked its faces and endings, and with D3 chose the arrangement, and but for magnetic metals and some other magnets set the film's thinning and inner displacements and each slab's far face, which DFT holds as they are. r²SCAN+rVV10 in our DFT code (PAW, 480 eV, dipole correction) relaxed up to 6 Å on each side of the interface, and the same atoms of each slab alone, for up to three pairs of endings. The values are those of the pair with the highest work of separation less the cost of its two cuts, which is the potential's less what the bare slabs gain in DFT. Band edges are those of the unstrained bulk crystals in HSE06, plus any spin–orbit shift from r²SCAN in VASP, lined up by the atoms' potentials in each slab's middle, and followed to the interface along any field there.", "check_against_measurements": {"summary": "The valence offsets were compared with published measurements on 103 pairs, whatever face was measured, and the conduction offsets on 40, many of them derived from measured gaps. They were 0.91 and 0.93 eV off (root mean square). Half of the valence offsets were within 0.38 eV, but 19 missed by over 1 eV, and the worst by 3.9 eV. Sorted afterwards, those with a face that is said to be made neutral by a partly filled plane, or with a warning of a field, did no better than predicting no change, and those with a gap of over 6 eV were about 1.2 eV off. The work and the dipole are unchecked. About a fifth of the library was added after this comparison: most of its magnets, ordered alloys and semimetals, every crystal of over 24 atoms, and those with Pr, Nd or a noble gas.", "properties": {"valence offset": {"bar": "missed, with a mean error in a change of 0.92 eV, against a bar of 0.35 and 1.76 for predicting no change", "least_change_taken_as_resolved": "0.95 eV"}, "conduction offset": {"bar": "missed, with a mean error in a change of 0.70 eV, against a bar of 0.35 and 1.42 for predicting no change", "least_change_taken_as_resolved": "0.95 eV"}}}, "warnings": ["AlInP₂ is a small ordered cell, which stands for a crystal whose mixed atoms are usually disordered. Its gap and band edges may differ from a random one's by a few tenths of an eV.", "Nothing tests how far the two crystals would react in time, or whether this interface could be grown. Other faces, endings or oxygen contents can give very different values."], "caution": "Some of these results are doubtful; see the notes after them.", "substrate": {"formula": "MgGeO3", "space_group": "C2/c", "lattice_lengths_A": [9.559, 8.865, 5.145], "face": "(010)", "cells_in_the_ending": 1, "outer_planes_before_relaxing": "MgO₂, MgGe₂O₄ at 1.4 Å, MgGe₂O₄ at 2.9 Å (the cut goes through a plane of Mg₂O₄, and leaves it partly filled, with MgO₂)", "on_the_relaxed_bare_face": "each element's outermost atom lies at a depth of 0.0 Å for O, 0.3 Å for Mg and 1.3 Å for Ge", "hse06_gap_eV": 4.59, "r2scan_rvv10_gap_without_spin_orbit_coupling_eV": 3.4, "spin_orbit_coupling_included": true, "bare_ionisation_energy_eV": 7.9, "bare_electron_affinity_eV": 3.31}, "film": {"formula": "AlInP2", "space_group": "P-4m2", "lattice_lengths_A": [4.0, 4.0, 5.688], "face": "(112)", "cells_in_the_ending": 1, "outer_planes_before_relaxing": "AlInP₂, AlInP₂ at 2.1 Å", "on_the_relaxed_bare_face": "each element's outermost atom lies at a depth of 0.0 Å for P, 0.6 Å for In and 0.7 Å for Al", "note": "The lattice lengths are the unstrained crystal's, and the bare levels the strained film's.", "hse06_gap_eV": 2.19, "r2scan_rvv10_gap_without_spin_orbit_coupling_eV": 1.84, "spin_orbit_coupling_included": true, "bare_ionisation_energy_eV": 5.97, "bare_electron_affinity_eV": 3.78}, "fit": "2 cells of AlInP₂(112) on 2 of MgGeO₃(010), with [02-1] along [101], in 96.7 Å² and 272 atoms; the film is strained by +4.9% and +1.7% in the plane and −1.9% along its normal", "values": {"valence_offset_eV": 2.18, "conduction_offset_eV": -0.22, "work_of_separation_J_per_m2": 0.83, "shortest_distance_across_A": 1.83, "interface_dipole_eV": 0.25, "alignment": "straddling (type I), with the lower conduction edge in AlInP₂ and the higher valence edge in AlInP₂"}, "standard_errors": {}, "definitions": {"valence_offset_eV": "The film's valence edge less the substrate's.", "conduction_offset_eV": "The film's conduction edge less the substrate's.", "work_of_separation_J_per_m2": "The energy to part the interface into two relaxed slabs, with the film still strained.", "shortest_distance_across_A": "The shortest distance between an atom of the substrate and one of the film.", "interface_dipole_eV": "How far joining raises the film's levels against the substrate's, from where a common vacuum level puts them."}, "search": ["the learned potential PET-MAD, with D3's dispersion, relaxed 32 placings, and has a work of separation of 0.80 J/m² for this one", "MgGeO₃ ends, before relaxing and in one cell of its face, in MgO₂, MgGe₂O₄ at 1.4 Å, MgGe₂O₄ at 2.9 Å (the cut goes through a plane of Mg₂O₄, and leaves it partly filled, with MgO₂)", "AlInP₂ ends, before relaxing and in one cell of its face, in AlInP₂, AlInP₂ at 2.1 Å", "AlInP₂'s indices are on its ordered cell's axes, and its (112) is the (110) face of its parent zincblende"], "other_endings": [], "bonding": "shortest distance across 1.83 Å (Al–O, the film's atom first); contacts within 1.17 times their covalent radii and 0.7 Å of both atoms' shortest: Al–O 2.1 per nm² at 1.83–1.85 Å, In–O 2.1 per nm² at 2.27–2.30 Å, P–Ge 1.0 per nm² at 2.32 Å, P–Mg 2.1 per nm² at 2.49–2.87 Å", "structure": {"cell_A": [[3.412, 9.401, 0.0], [-10.291, 0.0, 0.0], [0.0, 0.0, 53.76]], "symbols": "O O Mg Ge Ge Mg O O O O O O O O Mg Ge Ge Mg O O O O Mg Ge Ge Mg O O O O O O O O Mg Ge Ge Mg O O O O Mg Ge Ge Mg O O O O O O O O Mg Ge Ge Mg O O O O Mg Ge Ge Mg O O O O O O O O Mg Ge Ge Mg O O O O Mg Ge Ge Mg O O O O O O O O Mg Ge Ge Mg O O O O Mg Ge Ge Mg O O O O O O O O Mg Ge Ge Mg O O O O Mg Ge Ge Mg O O O O O O O O Mg Ge Ge Mg O O O O Mg Ge Ge Mg O O O O O O O O Mg Ge Ge Mg O O O O Mg Ge Ge Mg O O O O O O O O Mg Ge Ge Mg O O O O Mg Ge Ge Mg O O O O O O O O Mg Ge Ge Mg O O P In Al P P In Al P P In Al P P In Al P P In Al P P In Al P P In Al P P In Al P P In Al P P In Al P P In Al P P In Al P P In Al P P In Al P P In Al P P In Al P P In Al P P In Al P", "substrate_atoms": 200, "positions_from_the_learned_potential_A": [[-3.65, 3.49, 7.05], [-5.8, 5.92, 7.05], [-2.15, 4.7, 7.4], [-4.55, 2.77, 8.3], [-4.9, 6.63, 8.3], [-3.02, 9.4, 8.61], [-4.8, 1.07, 8.43], [-4.65, 8.34, 8.43], [-1.11, 3.38, 8.56], [-3.2, 6.02, 8.56], [-5.74, 6.01, 9.82], [-3.71, 3.39, 9.82], [-2.18, 8.29, 10.03], [-2.13, 1.11, 10.02], [-3.86, 0.0, 9.98], [-2.3, 6.55, 10.04], [-2.01, 2.85, 10.04], [-4.73, 4.7, 11.22], [-3.05, 5.8, 11.37], [-1.26, 3.6, 11.37], [-4.7, 8.3, 11.48], [-4.75, 1.1, 11.48], [2.12, 9.4, 11.65], [-5.45, 7.53, 12.8], [-4.0, 1.88, 12.8], [-2.15, 4.7, 12.83], [-5.54, 5.79, 12.85], [-3.91, 3.61, 12.85], [-2.01, 8.11, 13.02], [-2.3, 1.3, 13.02], [-4.87, 1.3, 14.27], [-4.58, 8.11, 14.27], [-1.33, 3.61, 14.45], [-2.97, 5.79, 14.45], [-4.73, 4.7, 14.46], [-1.43, 1.88, 14.49], [-2.88, 7.53, 14.49], [-3.86, -0.0, 15.69], [-2.18, 1.1, 15.82], [-2.13, 8.3, 15.82], [-3.83, 3.6, 15.9], [-5.62, 5.8, 15.9], [-2.15, 4.7, 16.04], [-4.58, 2.83, 17.23], [-4.87, 6.58, 17.23], [-1.29, -0.0, 17.27], [-4.68, 1.09, 17.28], [-4.77, 8.31, 17.28], [-1.14, 3.41, 17.45], [-3.17, 6.0, 17.45], [-5.74, 6.0, 18.71], [-3.71, 3.41, 18.71], [-2.2, 8.31, 18.88], [-2.11, 1.09, 18.88], [-3.86, -0.0, 18.89], [-2.3, 6.58, 18.92], [-2.01, 2.83, 18.92], [-4.73, 4.7, 20.12], [-3.05, 5.8, 20.25], [-1.26, 3.6, 20.25], [-4.7, 8.3, 20.34], [-4.75, 1.1, 20.34], [-1.29, -0.0, 20.47], [-5.45, 7.53, 21.66], [-4.0, 1.88, 21.66], [-2.15, 4.7, 21.7], [-5.54, 5.79, 21.71], [-3.91, 3.61, 21.71], [-2.01, 8.11, 21.88], [-2.3, 1.3, 21.88], [-4.87, 1.3, 23.14], [-4.58, 8.11, 23.14], [-1.33, 3.61, 23.31], [-2.97, 5.79, 23.31], [-4.73, 4.7, 23.32], [-1.43, 1.88, 23.36], [-2.88, 7.53, 23.36], [-0.45, 9.39, 24.5], [-2.19, 1.11, 24.68], [-2.11, 8.29, 24.67], [-3.84, 3.6, 24.79], [-5.59, 5.76, 24.84], [-2.16, 4.73, 24.94], [-4.6, 2.82, 26.1], [-4.79, 6.52, 26.14], [-1.31, 0.03, 26.13], [-4.71, 1.09, 26.15], [-4.77, 8.26, 26.12], [-1.12, 3.45, 26.41], [-3.1, 6.03, 26.39], [-5.8, 6.03, 27.62], [-3.72, 3.41, 27.56], [-2.06, 8.35, 27.68], [-2.22, 1.13, 27.64], [-3.83, 0.0, 27.62], [-2.17, 6.66, 27.98], [-2.05, 2.82, 27.85], [-4.81, 4.68, 28.73], [-3.23, 5.81, 29.01], [-1.32, 3.6, 29.2], [-8.8, 3.49, 7.05], [-0.66, 5.92, 7.05], [-7.3, 4.7, 7.4], [0.6, 2.77, 8.3], [0.24, 6.63, 8.3], [2.13, 9.4, 8.61], [0.35, 1.07, 8.43], [0.49, 8.34, 8.43], [-6.26, 3.38, 8.56], [1.95, 6.02, 8.56], [-0.6, 6.01, 9.82], [-8.85, 3.39, 9.82], [2.97, 8.29, 10.03], [-7.28, 1.11, 10.02], [-9.01, 0.0, 9.98], [-7.44, 6.55, 10.04], [-7.16, 2.85, 10.04], [0.42, 4.7, 11.22], [2.1, 5.8, 11.37], [-6.4, 3.6, 11.37], [0.44, 8.3, 11.48], [0.39, 1.1, 11.48], [-3.02, 9.4, 11.65], [-0.31, 7.53, 12.8], [-9.15, 1.88, 12.8], [-7.3, 4.7, 12.83], [-0.4, 5.79, 12.85], [1.24, 3.61, 12.85], [-7.15, 8.11, 13.02], [-7.44, 1.3, 13.02], [0.27, 1.3, 14.27], [0.57, 8.11, 14.27], [-6.48, 3.61, 14.45], [-8.12, 5.79, 14.45], [0.42, 4.7, 14.46], [-6.57, 1.88, 14.49], [2.27, 7.53, 14.49], [-9.0, -0.0, 15.69], [-7.32, 1.1, 15.82], [-7.27, 8.3, 15.82], [-8.98, 3.6, 15.9], [-0.47, 5.8, 15.9], [-7.3, 4.7, 16.04], [0.56, 2.83, 17.23], [0.28, 6.58, 17.23], [-6.43, -0.0, 17.27], [-9.82, 1.09, 17.28], [0.37, 8.31, 17.28], [-6.29, 3.41, 17.45], [1.98, 6.0, 17.45], [-0.59, 6.0, 18.71], [-8.86, 3.41, 18.71], [2.94, 8.31, 18.88], [-7.25, 1.09, 18.88], [-9.0, -0.0, 18.89], [-7.44, 6.58, 18.92], [-7.16, 2.83, 18.92], [0.42, 4.7, 20.12], [2.1, 5.8, 20.25], [-6.41, 3.6, 20.25], [0.44, 8.3, 20.34], [0.39, 1.1, 20.34], [-6.43, -0.0, 20.47], [-0.31, 7.53, 21.66], [-9.15, 1.88, 21.66], [-7.3, 4.7, 21.7], [-0.4, 5.79, 21.71], [1.24, 3.61, 21.71], [-7.15, 8.11, 21.88], [-7.44, 1.3, 21.88], [0.27, 1.3, 23.14], [0.57, 8.11, 23.14], [-6.48, 3.61, 23.31], [-8.12, 5.79, 23.31], [0.42, 4.7, 23.32], [-6.57, 1.88, 23.36], [2.27, 7.53, 23.36], [-5.59, 9.39, 24.48], [-7.32, 1.1, 24.69], [-7.28, 8.29, 24.69], [-8.97, 3.62, 24.8], [-0.45, 5.8, 24.8], [-7.29, 4.7, 24.92], [0.54, 2.87, 26.11], [0.29, 6.54, 26.13], [-3.01, 9.34, 26.14], [-9.86, 1.13, 26.12], [0.41, 8.28, 26.17], [-6.3, 3.38, 26.4], [1.98, 5.97, 26.45], [-0.53, 5.95, 27.62], [-8.82, 3.38, 27.6], [3.03, 8.38, 27.72], [-7.4, 0.94, 27.67], [-5.63, 9.38, 27.5], [-7.45, 6.69, 27.86], [-7.18, 2.62, 27.81], [0.44, 4.58, 28.95], [1.92, 6.16, 29.28], [-6.01, 3.0, 29.04], [1.78, 9.37, 46.71], [-2.64, 5.07, 46.08], [0.75, 7.38, 46.02], [-1.55, 7.3, 46.57], [-5.02, 1.14, 44.61], [-2.42, 1.23, 44.61], [-2.41, 8.27, 44.58], [-4.86, 8.29, 44.45], [-1.61, 7.03, 42.66], [-5.85, 2.42, 42.52], [-2.4, 4.73, 42.54], [-1.43, 0.1, 42.5], [-1.58, 3.49, 40.68], [-2.42, 8.27, 40.59], [-2.37, 1.2, 40.6], [-4.83, 1.24, 40.51], [1.85, 9.37, 38.71], [-2.4, 4.76, 38.62], [-5.79, 2.39, 38.63], [-1.41, 7.12, 38.55], [-4.98, 1.15, 36.74], [-2.38, 1.24, 36.65], [-2.37, 8.27, 36.66], [-4.83, 8.31, 36.58], [-1.58, 7.05, 34.73], [-5.78, 2.37, 34.6], [-2.36, 4.75, 34.7], [-1.39, 0.11, 34.58], [-1.58, 3.46, 32.85], [-2.22, 8.23, 32.52], [-2.41, 1.18, 32.63], [-4.88, 1.27, 32.43], [-1.67, 0.03, 30.69], [-9.57, 0.37, 31.24], [-6.11, 2.77, 30.87], [-1.01, 6.98, 30.58], [-5.07, 4.67, 46.71], [-9.5, 0.37, 46.08], [-6.11, 2.68, 46.02], [-8.4, 2.6, 46.57], [1.83, 5.84, 44.61], [-5.86, 5.93, 44.61], [1.03, 3.57, 44.58], [-1.42, 3.59, 44.45], [-8.46, 2.33, 42.66], [1.0, 7.12, 42.52], [-9.25, 0.03, 42.54], [-4.87, 4.8, 42.5], [-5.02, 8.19, 40.68], [1.02, 3.57, 40.59], [-5.81, 5.9, 40.6], [2.02, 5.94, 40.51], [-5.0, 4.67, 38.71], [-9.25, 0.06, 38.62], [1.06, 7.09, 38.63], [-8.26, 2.42, 38.55], [1.87, 5.85, 36.74], [-5.82, 5.94, 36.65], [1.07, 3.57, 36.66], [-1.39, 3.61, 36.58], [-8.39, 2.33, 34.81], [1.02, 7.14, 34.69], [-9.19, 0.07, 34.71], [-4.79, 4.76, 34.69], [-4.89, 8.26, 32.82], [0.99, 3.65, 32.83], [-5.76, 6.02, 32.9], [2.13, 5.94, 32.73], [-4.99, 4.78, 31.16], [-2.39, 4.86, 30.88], [1.34, 7.11, 30.81], [-8.48, 2.56, 30.69]], "relaxed_positions_A": [[-3.65, 3.49, 7.05], [-5.8, 5.92, 7.05], [-2.15, 4.7, 7.4], [-4.55, 2.77, 8.3], [-4.9, 6.63, 8.3], [-3.02, 9.4, 8.61], [-4.8, 1.07, 8.43], [-4.65, 8.34, 8.43], [-1.11, 3.38, 8.56], [-3.2, 6.02, 8.56], [-5.74, 6.01, 9.82], [-3.71, 3.39, 9.82], [-2.18, 8.29, 10.03], [-2.13, 1.11, 10.02], [-3.86, 0.0, 9.98], [-2.3, 6.55, 10.04], [-2.01, 2.85, 10.04], [-4.73, 4.7, 11.22], [-3.05, 5.8, 11.37], [-1.26, 3.6, 11.37], [-4.7, 8.3, 11.48], [-4.75, 1.1, 11.48], [2.12, 9.4, 11.65], [-5.45, 7.53, 12.8], [-4.0, 1.88, 12.8], [-2.15, 4.7, 12.83], [-5.54, 5.79, 12.85], [-3.91, 3.61, 12.85], [-2.01, 8.11, 13.02], [-2.3, 1.3, 13.02], [-4.87, 1.3, 14.27], [-4.58, 8.11, 14.27], [-1.33, 3.61, 14.45], [-2.97, 5.79, 14.45], [-4.73, 4.7, 14.46], [-1.43, 1.88, 14.49], [-2.88, 7.53, 14.49], [-3.86, 0.0, 15.69], [-2.18, 1.1, 15.82], [-2.13, 8.3, 15.82], [-3.83, 3.6, 15.9], [-5.62, 5.8, 15.9], [-2.15, 4.7, 16.04], [-4.58, 2.83, 17.23], [-4.87, 6.58, 17.23], [-1.29, 0.0, 17.27], [-4.68, 1.09, 17.28], [-4.77, 8.31, 17.28], [-1.14, 3.41, 17.45], [-3.17, 6.0, 17.45], [-5.74, 6.0, 18.71], [-3.71, 3.41, 18.71], [-2.2, 8.31, 18.88], [-2.11, 1.09, 18.88], [-3.86, 0.0, 18.89], [-2.3, 6.58, 18.92], [-2.01, 2.83, 18.92], [-4.73, 4.7, 20.12], [-3.05, 5.8, 20.25], [-1.26, 3.6, 20.25], [-4.7, 8.3, 20.34], [-4.75, 1.1, 20.34], [-1.29, 0.0, 20.47], [-5.45, 7.53, 21.66], [-4.0, 1.88, 21.66], [-2.15, 4.7, 21.7], [-5.54, 5.79, 21.71], [-3.91, 3.61, 21.71], [-2.01, 8.11, 21.88], [-2.3, 1.3, 21.88], [-4.87, 1.3, 23.14], [-4.58, 8.11, 23.14], [-1.33, 3.61, 23.31], [-2.97, 5.79, 23.31], [-4.73, 4.7, 23.32], [-1.43, 1.88, 23.36], [-2.88, 7.53, 23.36], [-0.44, 9.39, 24.52], [-2.18, 1.11, 24.68], [-2.09, 8.28, 24.67], [-3.83, 3.55, 24.74], [-5.66, 5.79, 24.77], [-2.19, 4.78, 24.97], [-4.57, 2.82, 26.07], [-4.76, 6.49, 26.06], [-1.28, 0.03, 26.13], [-4.7, 1.09, 26.15], [-4.75, 8.25, 26.09], [-1.06, 3.49, 26.42], [-3.18, 5.91, 26.29], [-5.79, 6.03, 27.59], [-3.7, 3.37, 27.57], [-1.93, 8.41, 27.86], [-2.12, 1.15, 27.64], [-3.76, 0.1, 27.6], [-1.78, 6.89, 28.67], [-2.0, 2.85, 27.83], [-4.7, 4.78, 28.63], [-3.11, 5.84, 29.02], [-1.28, 3.59, 29.23], [-8.8, 3.49, 7.05], [-0.66, 5.92, 7.05], [-7.3, 4.7, 7.4], [0.6, 2.77, 8.3], [0.24, 6.63, 8.3], [2.13, 9.4, 8.61], [0.35, 1.07, 8.43], [0.49, 8.34, 8.43], [-6.26, 3.38, 8.56], [1.95, 6.02, 8.56], [-0.6, 6.01, 9.82], [-8.85, 3.39, 9.82], [2.97, 8.29, 10.03], [-7.28, 1.11, 10.02], [-9.01, 0.0, 9.98], [-7.44, 6.55, 10.04], [-7.16, 2.85, 10.04], [0.42, 4.7, 11.22], [2.1, 5.8, 11.37], [-6.4, 3.6, 11.37], [0.44, 8.3, 11.48], [0.39, 1.1, 11.48], [-3.02, 9.4, 11.65], [-0.31, 7.53, 12.8], [-9.15, 1.88, 12.8], [-7.3, 4.7, 12.83], [-0.4, 5.79, 12.85], [1.24, 3.61, 12.85], [-7.15, 8.11, 13.02], [-7.44, 1.3, 13.02], [0.27, 1.3, 14.27], [0.57, 8.11, 14.27], [-6.48, 3.61, 14.45], [-8.12, 5.79, 14.45], [0.42, 4.7, 14.46], [-6.57, 1.88, 14.49], [2.27, 7.53, 14.49], [-9.0, 0.0, 15.69], [-7.32, 1.1, 15.82], [-7.27, 8.3, 15.82], [-8.98, 3.6, 15.9], [-0.47, 5.8, 15.9], [-7.3, 4.7, 16.04], [0.56, 2.83, 17.23], [0.28, 6.58, 17.23], [-6.43, 0.0, 17.27], [-9.82, 1.09, 17.28], [0.37, 8.31, 17.28], [-6.29, 3.41, 17.45], [1.98, 6.0, 17.45], [-0.59, 6.0, 18.71], [-8.86, 3.41, 18.71], [2.94, 8.31, 18.88], [-7.25, 1.09, 18.88], [-9.0, 0.0, 18.89], [-7.44, 6.58, 18.92], [-7.16, 2.83, 18.92], [0.42, 4.7, 20.12], [2.1, 5.8, 20.25], [-6.41, 3.6, 20.25], [0.44, 8.3, 20.34], [0.39, 1.1, 20.34], [-6.43, 0.0, 20.47], [-0.31, 7.53, 21.66], [-9.15, 1.88, 21.66], [-7.3, 4.7, 21.7], [-0.4, 5.79, 21.71], [1.24, 3.61, 21.71], [-7.15, 8.11, 21.88], [-7.44, 1.3, 21.88], [0.27, 1.3, 23.14], [0.57, 8.11, 23.14], [-6.48, 3.61, 23.31], [-8.12, 5.79, 23.31], [0.42, 4.7, 23.32], [-6.57, 1.88, 23.36], [2.27, 7.53, 23.36], [-5.57, 9.38, 24.5], [-7.29, 1.08, 24.69], [-7.28, 8.31, 24.68], [-8.95, 3.6, 24.77], [-0.43, 5.78, 24.86], [-7.29, 4.72, 24.92], [0.58, 2.86, 26.09], [0.25, 6.55, 26.21], [-2.97, 9.25, 26.19], [-9.84, 1.13, 26.1], [0.42, 8.29, 26.18], [-6.27, 3.38, 26.37], [1.97, 5.97, 26.46], [-0.42, 6.01, 27.79], [-8.77, 3.35, 27.58], [3.04, 8.39, 27.74], [-7.37, 0.91, 27.68], [-5.6, 9.35, 27.46], [-7.43, 6.68, 27.83], [-7.13, 2.6, 27.76], [0.54, 4.52, 28.97], [2.0, 6.15, 29.3], [-5.99, 3.03, 29.01], [1.78, 9.38, 46.74], [-2.64, 5.08, 46.1], [0.75, 7.39, 46.04], [-1.54, 7.31, 46.6], [-5.02, 1.15, 44.63], [-2.42, 1.23, 44.64], [-2.4, 8.28, 44.61], [-4.86, 8.3, 44.47], [-1.6, 7.04, 42.68], [-5.85, 2.43, 42.55], [-2.4, 4.74, 42.57], [-1.43, 0.11, 42.53], [-1.58, 3.5, 40.7], [-2.41, 8.28, 40.61], [-2.37, 1.21, 40.62], [-4.83, 1.25, 40.54], [1.85, 9.38, 38.73], [-2.4, 4.77, 38.64], [-5.79, 2.39, 38.65], [-1.4, 7.13, 38.57], [-4.98, 1.16, 36.76], [-2.38, 1.25, 36.67], [-2.36, 8.28, 36.69], [-4.83, 8.32, 36.6], [-1.57, 7.05, 34.75], [-5.78, 2.37, 34.62], [-2.36, 4.74, 34.72], [-1.4, 0.11, 34.61], [-1.57, 3.42, 32.88], [-2.31, 8.31, 32.62], [-2.4, 1.15, 32.65], [-4.88, 1.31, 32.42], [-1.69, 0.05, 30.66], [-9.59, 0.41, 31.21], [-6.12, 2.81, 30.82], [-0.93, 6.87, 30.83], [-5.07, 4.68, 46.74], [-9.49, 0.38, 46.1], [-6.1, 2.69, 46.04], [-8.4, 2.61, 46.6], [1.83, 5.85, 44.63], [-5.86, 5.93, 44.64], [1.04, 3.58, 44.61], [-1.42, 3.6, 44.47], [-8.45, 2.34, 42.68], [1.0, 7.13, 42.55], [-9.25, 0.04, 42.57], [-4.87, 4.81, 42.53], [-5.02, 8.2, 40.7], [1.03, 3.58, 40.61], [-5.81, 5.91, 40.62], [2.02, 5.95, 40.54], [-5.0, 4.68, 38.73], [-9.25, 0.06, 38.64], [1.06, 7.1, 38.65], [-8.26, 2.43, 38.57], [1.87, 5.86, 36.76], [-5.82, 5.95, 36.67], [1.07, 3.58, 36.69], [-1.39, 3.62, 36.6], [-8.38, 2.34, 34.83], [1.03, 7.14, 34.72], [-9.19, 0.07, 34.73], [-4.79, 4.76, 34.71], [-4.94, 8.27, 32.8], [1.0, 3.64, 32.85], [-5.75, 6.0, 32.92], [2.14, 5.95, 32.76], [-5.01, 4.83, 31.11], [-2.44, 4.71, 30.88], [1.48, 7.1, 30.79], [-8.49, 2.6, 30.69]], "largest_force_eV_per_A": 0.045}, "notes_on_the_results": {"warnings": ["MgGeO₃'s bare levels, and so the dipole, are those of its partly filled plane, and may be far from a real surface's. So may the line-up, where the crystals hardly bond."]}, "run_times": ["structure search with the learned potential PET-MAD and D3 (272 atoms): 796 s on 16 vCPUs (AMD EPYC).", "r²SCAN+rVV10 potentials and edges of a bulk crystal in our DFT code, 2 runs (4 to 20 atoms): 5 to 7 s each on 16 vCPUs (AMD EPYC).", "HSE06 band edges of a bulk crystal in our DFT code, 2 runs (4 to 20 atoms): 7 to 10 s each on 16 vCPUs (AMD EPYC).", "r²SCAN+rVV10 relaxation of a slab in our DFT code, 3 runs (72 to 272 atoms): 54 to 977 s each on 16 vCPUs (Intel Xeon).", "r²SCAN+rVV10 single point of a slab in our DFT code, 3 runs (72 to 272 atoms): 40 to 454 s each on 16 vCPUs (Intel Xeon)."]}